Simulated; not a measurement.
{"series": "Adsorption of Hf(NEtMe)4 on bixbyite In₂O₃(111)", "what_changes": "how the surface is ended", "about": "These values are gathered from the members' own records, and the series may have further members that aren't given here. A pair of members is compared in the methods that have both. The methods disagree on it if two put it in opposite orders, each by more than any stated margin, and it's otherwise too close to tell if one is within that margin. Signs are counted likewise. A percentage is null where the mean size is within the margin. Agreement between methods doesn't show that they're right.", "quantities": [{"quantity": "adsorption energy, in eV", "methods_and_checks": ["Plane-wave PAW DFT, with one adsorbate in a periodic slab's cell. A learned potential proposed the poses, r²SCAN+rVV10 relaxed the best, and the other functionals took its lowest structure, which they relaxed again on metals and left as it was elsewhere, so another form may be lower in them. Each value is for the lowest structure found in which the adsorbate stays whole, counted from the clean slab and the free adsorbate, and is negative for binding. A member that reacted in every start, or in effect in its lowest structure, is missing. Reactions weren't searched for and no barrier was calculated, so a member with no remark on a lower product may be only metastable too. Members can also differ in their cell, as each one's coverage shows, and unlike surfaces in their slab's thickness and in how fully they're ended."], "members": [{"member": "bare bixbyite In₂O₃(111)", "note": "0.6 per nm²; Hf bonded to the surface's O at 2.19 Å; its class is unchecked against measurements", "r²SCAN+rVV10": -3.17, "rev-vdW-DF2": -2.41, "RPBE-D3": -2.27, "HSE06-D3": -3.25, "ωB97M-V": -3.32}, {"member": "fluorinated bixbyite In₂O₃(111), with 3.4 bridging F per nm²", "note": "0.6 per nm²; Hf bonded to the surface's F at 2.05 Å, with 1 In–F bond of the slab opened; its class is unchecked against measurements", "r²SCAN+rVV10": -2.92, "rev-vdW-DF2": -2.27, "RPBE-D3": -2.11, "HSE06-D3": -2.94, "ωB97M-V": -3.05}, {"member": "hydroxylated bixbyite In₂O₃(111), with 3.4 bridging OH per nm²", "note": "0.6 per nm²; Hf bonded to the surface's O at 2.18 Å, hydrogen-bonded, with 1 In–O bond of the slab opened; the search also met a lower product of a reaction, at -2.21 eV in r²SCAN+rVV10; its class is unchecked against measurements", "r²SCAN+rVV10": -1.9, "rev-vdW-DF2": -1.4, "RPBE-D3": -1.47, "HSE06-D3": -1.99, "ωB97M-V": -1.99}], "agreement": {"margin": 0.05, "all methods": {"on_each_member's_sign": {"agree": 3, "disagree": 0}, "on_each_pair's_order": {"agree": 3, "disagree": 0}}, "rev-vdW-DF2 against r²SCAN+rVV10": {"on_each_member's_sign": {"agree": 3, "disagree": 0}, "on_each_pair's_order": {"agree": 3, "disagree": 0}, "mean_difference": 0.637, "mean_absolute_difference_as_percent_of_the_mean_size": 23.9, "mean_absolute_difference_in_changes_between_members_as_percent_of_their_mean_size": 20.5}, "RPBE-D3 against r²SCAN+rVV10": {"on_each_member's_sign": {"agree": 3, "disagree": 0}, "on_each_pair's_order": {"agree": 3, "disagree": 0}, "mean_difference": 0.713, "mean_absolute_difference_as_percent_of_the_mean_size": 26.8, "mean_absolute_difference_in_changes_between_members_as_percent_of_their_mean_size": 37.0}, "HSE06-D3 against r²SCAN+rVV10": {"on_each_member's_sign": {"agree": 3, "disagree": 0}, "on_each_pair's_order": {"agree": 3, "disagree": 0}, "mean_difference": -0.0633, "mean_absolute_difference_as_percent_of_the_mean_size": 2.4, "mean_absolute_difference_in_changes_between_members_as_percent_of_their_mean_size": 5.5}, "ωB97M-V against r²SCAN+rVV10": {"on_each_member's_sign": {"agree": 3, "disagree": 0}, "on_each_pair's_order": {"agree": 3, "disagree": 0}, "mean_difference": -0.123, "mean_absolute_difference_as_percent_of_the_mean_size": 4.6, "mean_absolute_difference_in_changes_between_members_as_percent_of_their_mean_size": 4.7}}}]}